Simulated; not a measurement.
{"series": "The 180° wall on (11-20), the armchair inversion boundary, in AlN alloyed with Sc and B in the ratio 1:1, in arrangement 1", "what_changes": "the share of its Al that is replaced", "about": "These values are gathered from the members' own records, and the series may have further members that aren't given here. A pair of members is compared in the methods that have both. The methods disagree on it if two put it in opposite orders, each by more than any stated margin, and it's otherwise too close to tell if one is within that margin. Signs are counted likewise. A percentage is null where the mean size is within the margin. Agreement between methods doesn't show that they're right.", "quantities": [{"quantity": "the wall's energy, in mJ/m²", "methods_and_checks": ["Plane-wave PAW DFT at 0 K in the DFT code. The structures are r²SCAN+rVV10's, and the other methods are single points on those, scaled to their own lattices. No directly measured wall energy was found to check these against."], "members": [{"member": "8.3%", "r²SCAN+rVV10": 283.0, "r²SCAN": 270.0, "PBEsol": 277.0, "LDA": 292.0, "HSE06": 273.0}, {"member": "16.7%", "r²SCAN+rVV10": 248.0, "r²SCAN": 233.0, "PBEsol": 250.0, "LDA": 267.0, "HSE06": 238.0}, {"member": "25.0%", "r²SCAN+rVV10": 199.0, "r²SCAN": 182.0, "PBEsol": 204.0, "LDA": 222.0, "HSE06": 188.0}], "agreement": {"margin": 10.0, "all methods": {"on_each_member's_sign": {"agree": 3, "disagree": 0}, "on_each_pair's_order": {"agree": 3, "disagree": 0}}, "r²SCAN against r²SCAN+rVV10": {"on_each_member's_sign": {"agree": 3, "disagree": 0}, "on_each_pair's_order": {"agree": 3, "disagree": 0}, "mean_difference": -15.0, "mean_absolute_difference_as_percent_of_the_mean_size": 6.2, "mean_absolute_difference_in_changes_between_members_as_percent_of_their_mean_size": 4.8}, "PBEsol against r²SCAN+rVV10": {"on_each_member's_sign": {"agree": 3, "disagree": 0}, "on_each_pair's_order": {"agree": 3, "disagree": 0}, "mean_difference": 0.333, "mean_absolute_difference_as_percent_of_the_mean_size": 1.8, "mean_absolute_difference_in_changes_between_members_as_percent_of_their_mean_size": 13.1}, "LDA against r²SCAN+rVV10": {"on_each_member's_sign": {"agree": 3, "disagree": 0}, "on_each_pair's_order": {"agree": 3, "disagree": 0}, "mean_difference": 17.0, "mean_absolute_difference_as_percent_of_the_mean_size": 7.0, "mean_absolute_difference_in_changes_between_members_as_percent_of_their_mean_size": 16.7}, "HSE06 against r²SCAN+rVV10": {"on_each_member's_sign": {"agree": 3, "disagree": 0}, "on_each_pair's_order": {"agree": 3, "disagree": 0}, "mean_difference": -10.3, "mean_absolute_difference_as_percent_of_the_mean_size": 4.2, "mean_absolute_difference_in_changes_between_members_as_percent_of_their_mean_size": 1.2}}}, {"quantity": "the mean barrier to one step of the wall, in mJ/m²", "methods_and_checks": ["Plane-wave PAW DFT at 0 K in the DFT code. The structures are r²SCAN+rVV10's, and the other methods are single points on those, scaled to their own lattices. These barriers are for a periodic cell, and none has been checked against a measurement. In AlN eight defects' effects on one changed by 100% of their mean size, on average, in a cell of twice the area. The wall was held flat, so that all the rows of atoms in one plane reverse together. A wall that moves row by row meets lower barriers."], "members": [{"member": "8.3%", "r²SCAN+rVV10": 276.0, "r²SCAN": 276.0, "PBEsol": 252.0, "LDA": 266.0, "HSE06": 272.0}, {"member": "16.7%", "r²SCAN+rVV10": 228.0, "r²SCAN": 228.0, "PBEsol": 210.0, "LDA": 222.0, "HSE06": 227.0}, {"member": "25.0%", "r²SCAN+rVV10": 170.0, "r²SCAN": 171.0, "PBEsol": 159.0, "LDA": 165.0, "HSE06": 172.0}], "agreement": {"margin": 10.0, "all methods": {"on_each_member's_sign": {"agree": 3, "disagree": 0}, "on_each_pair's_order": {"agree": 3, "disagree": 0}}, "r²SCAN against r²SCAN+rVV10": {"on_each_member's_sign": {"agree": 3, "disagree": 0}, "on_each_pair's_order": {"agree": 3, "disagree": 0}, "mean_difference": 0.333, "mean_absolute_difference_as_percent_of_the_mean_size": 0.1, "mean_absolute_difference_in_changes_between_members_as_percent_of_their_mean_size": 0.9}, "PBEsol against r²SCAN+rVV10": {"on_each_member's_sign": {"agree": 3, "disagree": 0}, "on_each_pair's_order": {"agree": 3, "disagree": 0}, "mean_difference": -17.7, "mean_absolute_difference_as_percent_of_the_mean_size": 7.9, "mean_absolute_difference_in_changes_between_members_as_percent_of_their_mean_size": 12.3}, "LDA against r²SCAN+rVV10": {"on_each_member's_sign": {"agree": 3, "disagree": 0}, "on_each_pair's_order": {"agree": 3, "disagree": 0}, "mean_difference": -7.0, "mean_absolute_difference_as_percent_of_the_mean_size": 3.1, "mean_absolute_difference_in_changes_between_members_as_percent_of_their_mean_size": 4.7}, "HSE06 against r²SCAN+rVV10": {"on_each_member's_sign": {"agree": 3, "disagree": 0}, "on_each_pair's_order": {"agree": 3, "disagree": 0}, "mean_difference": -1.0, "mean_absolute_difference_as_percent_of_the_mean_size": 1.0, "mean_absolute_difference_in_changes_between_members_as_percent_of_their_mean_size": 5.7}}}]}